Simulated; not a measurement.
{"property": "local vibrational modes of a defect", "host": "3C-SiC", "formula": "SiC", "defect": "O on a site of C paired with O on a site of C", "symbol": "O_C–O_C", "charge": "+2", "space_group_of_the_host": "F-43m", "series": ["Local modes of O on a site of C paired with another defect, in 3C-SiC", "Local modes of O_C–O_C in 3C-SiC, by charge", "Local modes of O_C–O_C(+2) across hosts"], "method": "Every value is calculated by DFT, and not measured, in the plane-wave PAW program VASP 6.6.1, and is in the meta-GGA r²SCAN unless it's under another method's name. The cell has 90 sites, on the lattice of r²SCAN in our DFT code, with one mean-value k-point, a cutoff of 500 eV and the PAW files C_GW_new, O_GW_new and Si. Its charge has a uniform background, and its forces no correction for that. Each run began with a rough one in PBEsol, from neutral atoms, whose mismatch in charge can set off a BRMIX warning there. The form and spin that it starts from were the lowest at this charge in HSE06, in a search of many sites, shapes and spins in our DFT code, on an earlier build, in which this charge is stable for some Fermi levels. That leaves out states whose carrier spreads into the host's bands. Such a search misses a lower form in about 4% of cases. r²SCAN relaxed that start, and moved each light atom (O#2 and O#1) by ±0.02 Å along three axes. The other force constants began as the perfect supercell's in r²SCAN, with guessed springs for new bonds. Those that a local mode needs were then calculated, by further moves along it, until at least 95% of it lay along calculated moves. That analysis is by our own code. To compare methods, the screened hybrid HSE06 and the GGAs PBEsol and RPBE were each set to relax the defect in that cell, and to move one light atom there along its stiffest axis. All keep that one lattice. Each method's own would change its values. There is no dispersion term, spin–orbit coupling, temperature or zero-point expansion of the lattice.", "lab_check": "For modes of heavier atoms, r²SCAN passed a check against 45 measured lines in semiconductors, with none in an oxide. It found no mode for one. Its harmonic values of the rest were 2.0% off on average and 9% at worst, and its changes between defects in one host were 8% off, with the right sign in 269 of the 270 that were over 3%. HSE06 was about 2% off, and PBEsol and RPBE 3 to 4% too low. Over both H and heavier atoms, 45 isotope shifts were 4.6% off. Most of the measured lines were read in abstracts, reviews and tables, and no mode in a gap of the host's bands was among them.", "known_error": "In 95 defects in oxides, nitrides and other crystals with wide gaps, a cell of about twice this size changed local modes by 0.5% on average and 2.6% at most, but for one that relaxed otherwise. A 2×2×2 k-mesh changed those of about 120 defects by 0.2% on average and 3% at most. Harder PAW files at 950 eV changed 115 defects' modes by 0.5% on average and 7% at most. Moving every atom changed three defects' by at most 0.2%. A mode near a band's edge can count as local in one cell and not in another, and one can be missed if it's weakly localised, above all in a gap, or if it lies mostly on a displaced neighbour. Under 1,000 cm⁻¹ HSE06's values, which come from its forces, are now and then rough. ", "definitions": "A local mode here lies outside the perfect crystal's phonon bands (over 1% above their top, or in a gap and 2.5% clear of them), and has at least 30% of its kinetic energy on the light atoms and their neighbours. The defect's other atoms may have modes of their own, which are given apart, and only where they were calculated and lie over 2% above the bands. The point group is that of the atoms within about 3 Å of the defect, to 0.05 Å. Modes that it makes degenerate are given as one, at their mean, since the cell's shape and its k-points can split them, and can lower the point group too. Wavenumbers are harmonic unless they're called anharmonic, and are for each element's commonest isotope. Whether a mode shows in infrared absorption or Raman scattering isn't calculated. A light atom's force constants and own wavenumbers are with every other atom held, along its three principal axes, and aren't lines of a spectrum. Its quartiles are those of the wavenumbers among which its kinetic energy along that axis is shared once all atoms move. Inside the host's bands these are rough, since they rest mostly on the perfect crystal's force constants, and are no sharp lines. A small v is a vacancy.", "structure_in_r²SCAN": {"shape": "One O lies on a 4-fold site of C, with 3 Si at 1.86 to 1.87 Å. One O lies 0.60 Å from a 4-fold site of C, with 3 Si at 1.80 to 1.82 Å. Those two atoms are 2.88 Å apart. Of the host's other atoms, these have drawn together: Si–Si from 3.08 to 2.37 Å.", "point_group": "Cs", "atoms_Å": {"O#1": "0.000 0.000 0.000", "O#2": "-2.025 -0.267 2.026", "Si#3": "-1.157 -1.041 3.401", "Si#4": "-3.401 -1.037 1.155", "Si#5": "-1.748 1.514 1.742", "Si#6": "-1.232 -0.972 -0.998", "Si#7": "1.000 -0.974 1.234", "Si#8": "0.973 1.266 -0.976"}, "largest_force_left_eV/Å": 0.01}, "electrons_in_r²SCAN": {"net_spin_μB": 0, "least_gap_within_one_spin_at_the_k_point_eV": 2.17, "energies_of_other_net_spins_above_it_unrelaxed_eV": {"2 μB": 2.12}}, "top_of_the_host's_phonon_bands_in_r²SCAN": "965 cm⁻¹, from the force constants of a perfect cell of 216 sites. Those lack the long-range field of the longest longitudinal optical waves, which may lie higher, or in a gap. Without that field a gap among the optical bands can also close, and a mode in it then isn't listed.", "local_modes": "In r²SCAN none was found about O#2 and O#1, whose motion is shared among the host's own modes, or only weakly localised.", "light_atoms_in_r²SCAN": [{"atom": "O#2", "neighbours_Å": {"Si#3": 1.801, "Si#4": 1.801, "Si#5": 1.824}, "principal_axes": [{"axis": "-0.05 1.00 0.05", "force_constant_eV/Å²": 18.2, "own_wavenumber_cm⁻¹": 556, "quartiles_cm⁻¹": [510, 570, 610]}, {"axis": "0.71 0.00 0.71", "force_constant_eV/Å²": 17.5, "own_wavenumber_cm⁻¹": 545, "quartiles_cm⁻¹": [500, 570, 600]}, {"axis": "0.71 0.07 -0.71", "force_constant_eV/Å²": 6.03, "own_wavenumber_cm⁻¹": 320, "quartiles_cm⁻¹": [240, 250, 350]}]}, {"atom": "O#1", "neighbours_Å": {"Si#6": 1.86, "Si#7": 1.863, "Si#8": 1.871}, "principal_axes": [{"axis": "0.78 0.19 0.60", "force_constant_eV/Å²": 13.6, "own_wavenumber_cm⁻¹": 480, "quartiles_cm⁻¹": [430, 480, 490]}, {"axis": "-0.24 -0.80 0.56", "force_constant_eV/Å²": 13.0, "own_wavenumber_cm⁻¹": 470, "quartiles_cm⁻¹": [420, 480, 490]}, {"axis": "-0.58 0.58 0.57", "force_constant_eV/Å²": 10.1, "own_wavenumber_cm⁻¹": 414, "quartiles_cm⁻¹": [330, 400, 460]}]}], "own_wavenumber_of_O#2_along_its_stiffest_axis": {"by_method_cm⁻¹": {"r²SCAN": 556, "HSE06": 560, "PBEsol": 529, "RPBE": 531}, "methods'_range_as_%_of_their_mean": 5.7}, "bonds_by_method_Å": {"mean from O#2 to Si#3, Si#4 and Si#5": {"r²SCAN": 1.809, "HSE06": 1.806, "PBEsol": 1.814, "RPBE": 1.818}, "mean from O#1 to Si#6, Si#7 and Si#8": {"r²SCAN": 1.865, "HSE06": 1.861, "PBEsol": 1.868, "RPBE": 1.873}}, "host_crystal": {"primitive_cell_Å": ["2.1783 -2.1783 0.0000", "-2.1783 0.0000 -2.1783", "2.1783 2.1783 0.0000"], "supercell_matrices": {"90 sites": [[1, 2, 4], [-1, 3, 1], [-4, -3, -2]]}}, "run_times": ["r²SCAN relaxation, force constants and local modes, in VASP, in the small cell (90 atoms): 1,326 s on 16 vCPUs (Intel Xeon).", "HSE06 relaxation and displacements, in VASP, in the small cell (90 atoms): 623 s on 16 vCPUs (AMD EPYC).", "PBEsol relaxation and displacements, in VASP, in the small cell (90 atoms): 217 s on 16 vCPUs (Intel Xeon).", "RPBE relaxation and displacements, in VASP, in the small cell (90 atoms): 280 s on 16 vCPUs (AMD EPYC).", "r²SCAN single point at another spin, in VASP, in the small cell (90 atoms): 100 s on 16 vCPUs (AMD EPYC)."]}